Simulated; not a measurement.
{"material": "Pm-3m LiTl(100) on Cmc2₁ Rb₂Se₃(010)", "family": "metals on semiconductors and insulators", "design": {"substrate": "Rb2Se3", "film": "LiTl", "fit": 1}, "method": "One abrupt interface between two stoichiometric slabs in vacuum, at 0 K, with the film strained to the substrate. Indices are on the axes of each space group's standard setting. Each crystal was relaxed beforehand in r²SCAN+rVV10 in VASP. The learned potential PET-MAD ranked its faces and endings, and with D3 chose the arrangement, and but for magnetic metals and some other magnets set the film's thinning and inner displacements and each slab's far face, which DFT holds as they are. r²SCAN+rVV10 in our DFT code (PAW, 480 eV, dipole correction) relaxed up to 6 Å on each side of the interface, and the same atoms of each slab alone, for up to three pairs of endings. The values are those of the pair with the highest work of separation less the cost of its two cuts, which is the potential's less what the bare slabs gain in DFT. Band edges are those of the unstrained bulk crystals in HSE06, plus any spin–orbit shift from r²SCAN in VASP, lined up by the atoms' potentials in each slab's middle, and followed to the interface along any field there.", "check_against_measurements": {"summary": "The barriers were compared with published measurements on 249 pairs, whatever face was measured and with a pair's two barriers related by its measured gap, and were 0.45 eV off for electrons and 0.53 for holes (root mean square), with the largest misses on wide gaps. Their differences between two substrates under one metal beat predicting none, though for electrons only narrowly without the gaps of over 5 eV, but those between two metals on one substrate didn't: they were 0.44 eV off against 0.38, though 70% of those measured at 0.2 eV or more had the right sign. The works were compared with those of 62 pairs, mostly from liquid drops on ceramics or glass and then raised by 28% (the median by which the solid metals' calculated surface energies exceed their liquids' measured surface tensions), and were 0.76 J/m² too high on average, most of all on nitrides, SiC and diamond, and their differences were worse than predicting none (1.04 against 0.54 J/m²). The dipole is unchecked. Where two metals' barriers were calculated to differ by 0.65 eV or more, the measured difference was typically a third of that, so a ranking of metals is the calculation's, and may not hold in real contacts. The 25 electron barriers that were calculated at 0.6 eV or less, with 1.5 eV or more for holes, were 0.5 eV too low on average. About a fifth of the library was added after this comparison: most of its magnets, ordered alloys and semimetals, every crystal of over 24 atoms, and those with Pr, Nd or a noble gas. Eleven electron barriers with those metals, seven of them Cr's, were then 0.77 eV off, or 0.43 without Cr on BN, which was 2.2 eV too low. Three more were stopped unfinished.", "properties": {"electron barrier": {"bar": "missed, with an error in a change of substrate of 0.63 eV, against a bar of 0.40 and 1.31 for predicting no change", "least_change_taken_as_resolved": "0.65 eV"}, "hole barrier": {"bar": "missed, with an error in a change of substrate of 0.80 eV, against a bar of 0.40 and 1.71 for predicting no change", "least_change_taken_as_resolved": "0.8 eV"}}, "failed": {"a barrier's change between two metals on one substrate": "an error of 0.44 eV, against a bar of 0.40 and 0.38 for predicting no change", "work of separation": "an error in a change of 1.04 J/m², against a bar of 0.45 and 0.54 for predicting no change"}}, "known_limit": "Against measurements of liquid metals on crystals with a gap, this method's works of separation did worse than predicting no change. They are those of ideal, clean faces, and can be many times the measured ones, above all on diamond, SiC and nitrides.", "warnings": ["Nothing tests how far the two crystals would react in time, or whether this interface could be grown. Other faces, endings or oxygen contents can give very different values."], "caution": "Some of these results are doubtful; see the notes after them.", "substrate": {"formula": "Rb2Se3", "space_group": "Cmc2_1", "lattice_lengths_A": [7.808, 10.818, 7.88], "face": "(010)", "cells_in_the_ending": 1, "outer_planes_before_relaxing": "Rb₂, Se₂ at 0.9 Å, Se at 1.5 Å, Se at 2.3 Å", "on_the_relaxed_bare_face": "each element's outermost atom lies at a depth of 0.0 Å for Rb and 0.7 Å for Se", "hse06_gap_eV": 1.54, "r2scan_rvv10_gap_without_spin_orbit_coupling_eV": 0.94, "spin_orbit_coupling_included": true, "bare_ionisation_energy_eV": 3.6, "bare_electron_affinity_eV": 2.06}, "film": {"formula": "LiTl", "space_group": "Pm-3m", "lattice_lengths_A": [3.43, 3.43, 3.43], "face": "(100)", "cells_in_the_ending": 1, "outer_planes_before_relaxing": "Li, Tl at 1.7 Å", "on_the_relaxed_bare_face": "each element's outermost atom lies at a depth of 0.0 Å for Li and 1.5 Å for Tl", "note": "The lattice lengths are the unstrained crystal's, and the bare levels the strained film's.", "bare_work_function_eV": 2.57}, "fit": "5 cells of LiTl(100) on 1 of Rb₂Se₃(010), with [02-1] along [100], in 61.5 Å² and 90 atoms; the film is strained by +2.8% and +1.8% in the plane and −1.9% along its normal", "values": {"electron_barrier_eV": 0.17, "hole_barrier_eV": 1.38, "work_of_separation_J_per_m2": 1.06, "shortest_distance_across_A": 2.41, "interface_dipole_eV": 0.35}, "standard_errors": {"electron_barrier_eV": 0.2, "hole_barrier_eV": 0.2, "interface_dipole_eV": 0.2}, "definitions": {"electron_barrier_eV": "The substrate's conduction edge less the Fermi level.", "hole_barrier_eV": "The Fermi level less the substrate's valence edge.", "work_of_separation_J_per_m2": "The energy to part the interface into two relaxed slabs, with the film still strained.", "shortest_distance_across_A": "The shortest distance between an atom of the substrate and one of the film.", "interface_dipole_eV": "How far joining raises the film's levels against the substrate's, from where a common vacuum level puts them.", "standard_errors": "Rough allowances for tied endings, a field in a slab, charge in r²SCAN's bands or a semimetal's gap on the k-mesh. They aren't statistical, and leave out the method's own error."}, "search": ["the learned potential PET-MAD, with D3's dispersion, relaxed 32 placings of 2 pairs of endings, and has a work of separation of 1.15 J/m² for this one", "Rb₂Se₃ ends, before relaxing and in one cell of its face, in Rb₂, Se₂ at 0.9 Å, Se at 1.5 Å, Se at 2.3 Å", "LiTl ends, before relaxing and in one cell of its face, in Li, Tl at 1.7 Å"], "other_endings": ["in the same DFT with LiTl ending in Tl, Li at 1.7 Å, which ranks 0.71 J/m² behind: electron barrier 0.18 eV, hole barrier 1.36 eV, dipole +1.50 eV and work of separation 0.36 J/m², with a bare work function of 3.74 eV for LiTl and Tl–Se nearest across (its joined cell's furthest atom, of Tl, moved 1.48 Å; less sure, for charge in r²SCAN's own bands and a rearranged joined cell)"], "bonding": "shortest distance across 2.41 Å (Li–Se, the film's atom first); contacts within 1.17 times their covalent radii and 0.7 Å of both atoms' shortest: Li–Se 13.0 per nm² at 2.41–2.63 Å, Tl–Rb 3.3 per nm² at 4.10–4.20 Å", "structure": {"cell_A": [[7.808, 0.0, 0.0], [0.0, 7.88, 0.0], [0.0, 0.0, 53.76]], "symbols": "Rb Rb Se Se Se Se Se Se Rb Rb Rb Rb Se Se Se Se Se Se Rb Rb Rb Rb Se Se Se Se Se Se Rb Rb Rb Rb Se Se Se Se Se Se Rb Rb Rb Rb Se Se Se Se Se Se Rb Rb Tl Li Tl Li Tl Li Tl Li Tl Li Tl Li Tl Li Tl Li Tl Li Tl Li Tl Li Tl Li Tl Li Tl Li Tl Li Tl Li Tl Li Tl Li Tl Li Tl Li", "substrate_atoms": 50, "positions_from_the_learned_potential_A": [[3.9, 7.72, 7.37], [7.8, 2.42, 7.46], [5.92, 5.15, 8.11], [1.89, 5.15, 8.11], [0.0, 6.53, 8.58], [3.9, 2.62, 9.45], [5.79, 1.23, 9.96], [2.01, 1.23, 9.95], [3.9, 6.13, 10.74], [7.8, 3.98, 10.94], [0.0, 0.0, 12.61], [3.9, 2.22, 12.83], [2.03, 5.16, 13.54], [5.77, 5.16, 13.54], [3.9, 6.56, 14.07], [0.0, 2.62, 14.88], [1.87, 1.22, 15.41], [5.94, 1.22, 15.41], [0.0, 6.16, 16.12], [3.9, 3.94, 16.34], [3.9, 0.0, 18.02], [0.0, 2.22, 18.24], [5.94, 5.16, 18.95], [1.87, 5.16, 18.95], [0.0, 6.56, 19.47], [3.9, 2.62, 20.29], [5.77, 1.22, 20.82], [2.03, 1.22, 20.82], [3.9, 6.16, 21.53], [0.0, 3.94, 21.74], [0.0, 0.0, 23.43], [3.9, 2.22, 23.65], [2.03, 5.16, 24.35], [5.77, 5.16, 24.35], [3.9, 6.56, 24.88], [0.0, 2.62, 25.7], [1.87, 1.22, 26.23], [5.94, 1.22, 26.23], [0.0, 6.16, 26.93], [3.9, 3.94, 27.15], [3.97, 7.87, 28.72], [0.06, 2.1, 29.05], [5.9, 5.14, 29.75], [1.87, 5.36, 29.78], [7.69, 6.61, 30.32], [3.46, 2.81, 30.79], [5.24, 1.29, 31.65], [0.86, 0.68, 33.53], [4.0, 5.75, 32.47], [7.79, 3.82, 32.15], [2.07, 5.42, 46.39], [2.85, 7.79, 44.56], [2.07, 5.42, 43.03], [2.86, 7.79, 41.36], [2.08, 5.43, 39.68], [2.87, 7.78, 38.04], [2.24, 5.28, 36.24], [2.61, 0.06, 35.19], [3.63, 2.27, 46.39], [4.41, 4.64, 44.56], [3.63, 2.27, 43.03], [4.42, 4.64, 41.36], [3.64, 2.28, 39.68], [4.47, 4.65, 38.09], [3.86, 2.49, 36.11], [3.02, 1.55, 32.75], [6.75, 3.84, 46.39], [7.54, 6.21, 44.56], [6.75, 3.85, 43.03], [7.54, 6.22, 41.36], [6.76, 3.85, 39.68], [7.53, 6.07, 38.0], [6.6, 3.92, 36.04], [0.03, 6.51, 34.79], [0.5, 0.69, 46.39], [1.29, 3.06, 44.56], [0.51, 0.7, 43.03], [1.3, 3.06, 41.36], [0.51, 0.7, 39.68], [1.33, 3.09, 38.04], [0.15, 0.75, 36.67], [1.25, 2.72, 35.04], [5.19, 6.99, 46.39], [5.97, 1.48, 44.56], [5.19, 7.0, 43.03], [5.98, 1.49, 41.36], [5.2, 7.01, 39.68], [5.79, 1.6, 38.11], [5.18, 6.92, 36.21], [6.15, 1.26, 34.05]], "relaxed_positions_A": [[3.9, 7.72, 7.37], [7.8, 2.42, 7.46], [5.92, 5.15, 8.11], [1.89, 5.15, 8.11], [0.0, 6.53, 8.58], [3.9, 2.62, 9.45], [5.79, 1.23, 9.96], [2.01, 1.23, 9.95], [3.9, 6.13, 10.74], [7.8, 3.98, 10.94], [0.0, 0.0, 12.61], [3.9, 2.22, 12.83], [2.03, 5.16, 13.54], [5.77, 5.16, 13.54], [3.9, 6.56, 14.07], [0.0, 2.62, 14.88], [1.87, 1.22, 15.41], [5.94, 1.22, 15.41], [0.0, 6.16, 16.12], [3.9, 3.94, 16.34], [3.9, 0.0, 18.02], [0.0, 2.22, 18.24], [5.94, 5.16, 18.95], [1.87, 5.16, 18.95], [0.0, 6.56, 19.47], [3.9, 2.62, 20.29], [5.77, 1.22, 20.82], [2.03, 1.22, 20.82], [3.9, 6.16, 21.53], [0.0, 3.94, 21.74], [0.0, 0.0, 23.43], [3.9, 2.22, 23.65], [2.03, 5.16, 24.35], [5.77, 5.16, 24.35], [3.9, 6.56, 24.88], [0.0, 2.62, 25.7], [1.87, 1.22, 26.23], [5.94, 1.22, 26.23], [0.0, 6.16, 26.93], [3.9, 3.94, 27.15], [3.96, 7.89, 28.74], [0.06, 2.11, 29.07], [5.91, 5.17, 29.72], [1.88, 5.35, 29.72], [7.72, 6.61, 30.29], [3.5, 2.83, 30.73], [5.28, 1.31, 31.58], [0.89, 0.67, 33.44], [3.97, 5.77, 32.46], [7.79, 3.81, 32.15], [2.02, 5.41, 46.49], [2.81, 7.79, 44.66], [2.03, 5.42, 43.14], [2.82, 7.79, 41.47], [2.04, 5.43, 39.79], [2.84, 7.78, 38.12], [2.2, 5.23, 36.23], [2.55, 0.05, 35.2], [3.59, 2.26, 46.49], [4.37, 4.63, 44.66], [3.59, 2.27, 43.14], [4.38, 4.64, 41.47], [3.6, 2.27, 39.79], [4.44, 4.67, 38.14], [3.9, 2.5, 36.14], [3.06, 1.6, 32.75], [6.71, 3.84, 46.49], [7.5, 6.21, 44.66], [6.71, 3.84, 43.14], [7.5, 6.21, 41.47], [6.72, 3.85, 39.79], [7.51, 6.12, 38.13], [6.67, 3.92, 36.12], [0.03, 6.54, 34.75], [0.46, 0.69, 46.49], [1.25, 3.06, 44.66], [0.46, 0.69, 43.14], [1.25, 3.06, 41.47], [0.47, 0.7, 39.79], [1.3, 3.07, 38.14], [0.12, 0.74, 36.69], [1.27, 2.65, 35.04], [5.15, 6.99, 46.49], [5.93, 1.48, 44.66], [5.15, 7.0, 43.14], [5.94, 1.49, 41.47], [5.16, 7.0, 39.79], [5.79, 1.56, 38.26], [5.18, 7.01, 36.18], [6.19, 1.23, 34.01]], "largest_force_eV_per_A": 0.064}, "notes_on_the_results": {"warnings": ["The Fermi level has reached r²SCAN's own conduction band, whose carriers hold it back, so the barriers are less sure. The edges are read just behind the relaxed atoms.", "The joined cell has rearranged, moving an atom of Se in Rb₂Se₃ by 2.2 Å and an atom of Li in LiTl by 3.9 Å, and another search could end elsewhere.", "The crystals have begun to react or mix, and the values include that. These atoms have lost at least half of their shortest bonds to their own crystal, and are bonded to the other: 2 Se of Rb₂Se₃ (from Se to Li)."]}, "run_times": ["structure search with the learned potential PET-MAD and D3 (90 atoms): 211 s on 16 vCPUs (AMD EPYC).", "r²SCAN+rVV10 potentials and edges of a bulk crystal in our DFT code (10 atoms): 10 s on 16 vCPUs (AMD EPYC).", "HSE06 band edges of a bulk crystal in our DFT code (10 atoms): 28 s on 16 vCPUs (AMD EPYC).", "r²SCAN+rVV10 relaxation of a slab in our DFT code, 5 runs (40 to 90 atoms): 22 to 205 s each on 16 vCPUs (AMD EPYC, Intel Xeon).", "r²SCAN+rVV10 single point of a slab in our DFT code, 5 runs (40 to 90 atoms): 13 to 140 s each on 16 vCPUs (AMD EPYC)."]}